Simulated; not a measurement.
{"series": "The size of Cu on a site of In in crystals with a gap, at the charge -1", "what_changes": "the host", "about": "These values are gathered from the members' own records, and the series may have further members that aren't given here. A pair of members is compared in the methods that have both. The methods disagree on it if two put it in opposite orders, each by more than any stated margin, and it's otherwise too close to tell if one is within that margin. Signs are counted likewise. A percentage is null where the mean size is within the margin. Agreement between methods doesn't show that they're right.", "quantities": [{"quantity": "the relaxation volume with the Fermi level tied to the valence band's edge, in Å³", "methods_and_checks": ["Plane-wave PAW DFT, from supercells' stresses, with each method on its own lattice. Against measurements, and as a share of their mean size, HSE06 missed the volumes of 12 dopants in Si, Ge, GaAs and diamond by 20% on average, the pressure shifts of 16 levels in Si, Ge, GaAs and InP by 19%, and the traceless dipoles of 6 defects in Si and diamond by 26%, with every clear sign right. Most of those levels' shifts are largely the band's own. No other host was checked, and so no oxide or nitride."], "members": [{"member": "bixbyite In2O3", "HSE06": -2.8, "DD-r²SCAN": -3.0, "r²SCAN": -3.3, "HSEsol": -3.2}, {"member": "zinc-blende InP", "HSE06": -16.5, "DD-r²SCAN": -17.5, "r²SCAN": -18.6}], "agreement": {"margin": 0.7, "all methods": {"on_each_member's_sign": {"agree": 2, "disagree": 0}, "on_each_pair's_order": {"agree": 1, "disagree": 0}}, "DD-r²SCAN against HSE06": {"on_each_member's_sign": {"agree": 2, "disagree": 0}, "on_each_pair's_order": {"agree": 1, "disagree": 0}, "mean_difference": -0.6, "mean_absolute_difference_as_percent_of_the_mean_size": 6.2, "mean_absolute_difference_in_changes_between_members_as_percent_of_their_mean_size": 5.8}, "r²SCAN against HSE06": {"on_each_member's_sign": {"agree": 2, "disagree": 0}, "on_each_pair's_order": {"agree": 1, "disagree": 0}, "mean_difference": -1.3, "mean_absolute_difference_as_percent_of_the_mean_size": 13.5, "mean_absolute_difference_in_changes_between_members_as_percent_of_their_mean_size": 11.7}}}]}